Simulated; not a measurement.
{"material": "Pnma MgB₄(100) on P-3m1 GeSb₄Te₇(0001)", "family": "junctions of semiconductors and insulators", "design": {"substrate": "GeSb4Te7", "film": "MgB4", "fit": 1}, "method": "Our DFT code. r²SCAN+rVV10 with PAW at 480 eV and a dipole correction, on two stoichiometric slabs that meet at one interface, in vacuum. A metal's slab is about 12 Å thick, and another's about 18 to 22 Å, or less in the densest crystals. The learned potential PET-MAD, with D3, thins the strained film, relaxes each slab's far face, and searches the placings of a few stored endings. It moves a magnetic metal, and some other magnets, only as a whole, and those thin as a usual metal does. For up to three pairs of endings, DFT then relaxes up to 6 Å on each side of the interface, with the rest of the film rigid, and the same atoms of each slab alone. The values are those of the pair with the highest work of separation less the cost of its two cuts, which is the potential's less what the bare slabs gain in DFT. Band edges are the unstrained bulk crystals' in HSE06, plus spin–orbit shifts from r²SCAN in VASP where an element is as heavy as Cu (in a magnet, only with Se, Br, Te or I). They are lined up by the atoms' potentials in each slab's middle, and followed to the interface along any field there. Where a metal's carriers enter r²SCAN's own bands, they are read just behind the relaxed atoms. The crystals were relaxed once beforehand in VASP's r²SCAN+rVV10, and PET-MAD ranked their faces.", "check_against_measurements": {"summary": "The valence offsets were compared with published measurements on 103 pairs, whatever face was measured, and the conduction offsets on 40, many of them derived from measured gaps. They were 0.91 and 0.93 eV off (root mean square). Half of the valence offsets were within 0.38 eV, but 19 missed by over 1 eV, and the worst by 3.9 eV. Sorted afterwards, those with a face that is said to be made neutral by a partly filled plane, or with a warning of a field, did no better than predicting no change, and those with a gap of over 6 eV were about 1.2 eV off. The work and the dipole are unchecked. About a fifth of the library was added after this comparison: most of its magnets, ordered alloys and semimetals, every crystal of over 24 atoms, and those with Pr, Nd or a noble gas.", "properties": {"valence offset": {"bar": "missed, with a mean error in a change of 0.92 eV, against a bar of 0.35 and 1.76 for predicting no change", "least_change_taken_as_resolved": "0.95 eV"}, "conduction offset": {"bar": "missed, with a mean error in a change of 0.70 eV, against a bar of 0.35 and 1.42 for predicting no change", "least_change_taken_as_resolved": "0.95 eV"}}}, "no_result": "The band edges of bulk GeSb₄Te₇ couldn't be calculated, so no DFT was run on the interface. The electrons did not reach self-consistency.", "run_times": ["structure search with the learned potential PET-MAD and D3 (104 atoms): 285 s on 16 vCPUs (AMD EPYC).", "r²SCAN+rVV10 potentials and edges of a bulk crystal in our DFT code, 2 runs (12 to 20 atoms): 4 to 17 s each on 16 vCPUs (AMD EPYC).", "HSE06 band edges of a bulk crystal in our DFT code, 2 runs (12 to 20 atoms): 6 to 36 s each on 16 vCPUs (AMD EPYC).", "a step, with no result: 393 s on 16 vCPUs (AMD EPYC)."]}